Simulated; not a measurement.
{"title": "N dissolved in Ti₃SiC₂, between its sites and at its vacancies", "series": ["Light impurities in Ti₃SiC₂, at C vacancies", "Light impurities in Ti₃SiC₂, at Si vacancies", "Light impurities in Ti₃SiC₂, at Ti vacancies", "Light impurities in Ti₃SiC₂, between the sites", "N in conducting carbides, at vacancies", "N in conducting carbides, between the sites"], "method": "Plane-wave PAW DFT in VASP 6.6.1, in a neutral periodic cell of the ideal crystal, of fixed size, with no spin–orbit coupling. The supercells have no spin, though PBEsol tested the guest's main structures for a moment. The learned potentials PET-OMat-S 1.0 and PET-MAD-S 1.6 proposed structures and shaped the optimiser's steps, and give none of the values. r²SCAN relaxed them with quicker settings: a coarse 2×2×2 k-mesh, a smearing of 0.2 eV, a cutoff of 400 eV, and softer PAW datasets, some with fewer semicore shells. Those also gave the guest's force constants, by central differences with the host held still. Its final energies are single points at 500 eV, with the recommended or harder datasets, on a 5×5×4 mesh in the coarse mesh's density (Harris's energy), extrapolated from a smearing of 0.1 eV to none. For those each structure was given any symmetry that it had within 0.1 Å, and stretched to those datasets' lattice, which was relaxed at 800 eV. r²SCAN+rVV10, PBEsol and RPBE gave single points at those structures on the coarse mesh, stretched to each one's own lattice (for r²SCAN+rVV10 only to first order, by the pressure), and take r²SCAN's correction for the mesh and its force constants. Each relaxed its own gases and elements.", "search": "Each potential relaxed the guest from starts all over the crystal and within 2.8 Å of each vacancy, and shook the lowest forms. Forms with a neighbour of another element in the vacancy, and the guest at that neighbour's site, were also sought. r²SCAN screened the unlike low ones by single points, and relaxed the likeliest. A lower form can be missed, and the guest meets no other defect or guest. Twenty random cases were searched again, harder and from another seed but with the same potentials. They gave no lower interstitial, and one trap that was 0.04 eV lower. ", "definitions": "A solution energy is that of putting one guest atom in the crystal, in the lowest form found, and is positive where that costs energy. It's static unless it has the zero-point energies, of the guest and the gas alone. At a vacancy the guest may take the empty site or lie beside it, and the removed atom joins its own pure element (diamond; diamond-cubic Si; hexagonal close-packed Ti), so those energies are lower in a crystal that is poor in that element, and the sites are not for one equilibrium. A binding energy is that gained when an interstitial guest meets a vacancy that is already there. A solubility is the guests per host atom in equilibrium with 1 bar of each named gas, for an ideal gas and guests that don't meet. Above about −2 it only says how far the guest's activity must fall for the solution to be dilute, and any compound that the guest forms with the host would cap it. Values at a temperature count the guest's own harmonic vibrations and its equivalent places, but not the host's vibrations, expansion, melting or changes of phase, which can be worth a decade or two. A relaxation volume is the defect's swelling of the crystal at a fixed shape: the rise in the cell's pressure times its volume, over the bulk modulus for an even scaling of the perfect crystal. A free crystal's can differ much where the crystal is anisotropic or its atoms shift under pressure, and a small one even in sign. The strain energy is roughly what the even swelling would release, and hasn't been taken off.", "known_errors": "We found no sound measurement for this sort of guest and host, so these values are unchecked. In tests, a still finer mesh moved solution and binding energies by up to 0.07 eV (6%) in eight cases, harder datasets at 600 eV by up to 0.04 eV (1%) in six, and a self-consistent density moved five solution energies by up to 0.03 eV (1%). Seventeen metals' vacancies were within 3% of a second program's. The fine mesh's own correction can be 0.6 eV (20 to 60%), so the other methods, which borrow it, aren't wholly independent. The cell's size wasn't tested. Relaxation volumes come from the coarse mesh, and were up to 12% off for five interstitials, and probably about 20% for copper's vacancy, though one doubtful test gave 50%.", "doubts": ["Some of these results are doubtful; see the notes after them."], "host": {"name": "Ti₃SiC₂", "structure": "layered MAX phase", "space_group": "P6_3/mmc (194)", "r²SCAN lattice constants, Å": [3.07, 3.07, 17.682], "r²SCAN bulk modulus, under a uniform stretch with no relaxation, GPa": 207, "supercell": "192 sites, about 12 Å or more from their images", "formation energy, eV per atom": {"r²SCAN": -0.96, "r²SCAN+rVV10": -0.98, "PBEsol": -0.92, "RPBE": -0.85}, "r²SCAN mean Bader charges, e": {"Ti": 1.59, "Si": -1.03, "C": -1.88}}, "forms": {"as an interstitial": {"solution energy, eV": {"from N₂ gas": {"static": {"r²SCAN": -1.09, "r²SCAN+rVV10": -1.19, "PBEsol": -1.08, "RPBE": -0.5}, "with zero-point energies": {"r²SCAN": -1.07, "r²SCAN+rVV10": -1.17, "PBEsol": -1.05, "RPBE": -0.47}}, "from NH₃, leaving H₂": {"static": {"r²SCAN": -0.1, "r²SCAN+rVV10": -0.2, "PBEsol": 0.15, "RPBE": 0.32}, "with zero-point energies": {"r²SCAN": -0.52, "r²SCAN+rVV10": -0.62, "PBEsol": -0.26, "RPBE": -0.09}}}, "agreement": "r²SCAN, r²SCAN+rVV10, PBEsol and RPBE put the static solution energy from N₂ gas from -1.19 to -0.50 eV, a spread of 63% of r²SCAN's value.", "log₁₀ of the solubility in this form": {"under N₂": {"100 °C": {"r²SCAN": 10.2, "r²SCAN+rVV10": 11.6, "PBEsol": 10.0, "RPBE": 2.2}, "400 °C": {"r²SCAN": 3.7, "r²SCAN+rVV10": 4.5, "PBEsol": 3.5, "RPBE": -0.8}, "800 °C": {"r²SCAN": 0.7, "r²SCAN+rVV10": 1.2, "PBEsol": 0.6, "RPBE": -2.1}}, "under NH₃ and H₂": {"100 °C": {"r²SCAN": 6.9, "r²SCAN+rVV10": 8.3, "PBEsol": 3.5, "RPBE": 1.1}, "400 °C": {"r²SCAN": 4.4, "r²SCAN+rVV10": 5.2, "PBEsol": 2.5, "RPBE": 1.2}, "800 °C": {"r²SCAN": 3.5, "r²SCAN+rVV10": 3.9, "PBEsol": 2.2, "RPBE": 1.4}}}, "r²SCAN's lowest form": {"form": "The guest is on a site of C, 0.03 Å from its centre. An atom of C (3.6 Å from the guest) lies off the sites, or shares one.", "guest's nearest atoms' distances, Å": {"Ti": [2.08, 2.08, 2.09, 2.17, 2.19, 2.19]}, "guest's Bader charge, e": -1.77, "guest's Bader volume, Å³": 11.5, "quanta of the guest's vibrations, meV": [61, 67, 68], "relaxation volume, Å³": 5.0, "strain energy of the fixed cell, eV": 0.01, "atoms around the guest (x y z from it, Å)": "Ti -1.53 0.88 -1.11; Ti 1.53 0.89 -1.10; Ti -0.01 -1.77 -1.10; Ti 1.52 -0.88 1.27; Ti -1.55 -0.88 1.27; Ti -0.01 1.79 1.27; C 3.05 0.01 0.00; C 1.52 -2.64 0.00; C -1.55 -2.65 -0.01; C 1.52 2.66 -0.01; C -3.09 0.00 -0.02; C -1.55 2.68 -0.02; C 1.51 0.90 2.55; C -0.02 -1.76 2.55; C -1.55 0.89 2.54"}, "other low forms": [{"static energy over that form, eV": {"r²SCAN": 0.04, "r²SCAN+rVV10": 0.04, "PBEsol": 0.07, "RPBE": 0.06}, "in r²SCAN": {"form": "The guest lies 1.77 Å from the nearest site, which is one of Si.", "guest's nearest atoms' distances, Å": {"Si": [1.85, 1.85, 1.85], "Ti": [2.06, 2.06]}, "guest's Bader charge, e": -2.34, "guest's Bader volume, Å³": 12.2, "quanta of the guest's vibrations, meV": [72, 72, 74], "relaxation volume, Å³": 5.3, "strain energy of the fixed cell, eV": 0.01, "atoms around the guest (x y z from it, Å)": "Si 0.00 -1.85 0.00; Si -1.60 0.92 0.00; Si 1.60 0.92 0.00; Ti 0.00 0.00 2.06; Ti 0.00 0.00 -2.06; Si -2.99 -1.73 0.00; Si 2.99 -1.73 0.00; Si 0.00 3.45 0.00"}}]}, "at the C vacancy": {"lone vacancy's formation energy, eV": {"r²SCAN": 2.69, "r²SCAN+rVV10": 2.74, "PBEsol": 2.41, "RPBE": 2.25}, "solution energy, with the making of the vacancy, eV": {"from N₂ gas": {"static": {"r²SCAN": -1.89, "r²SCAN+rVV10": -2.04, "PBEsol": -2.15, "RPBE": -1.38}, "with zero-point energies": {"r²SCAN": -1.86, "r²SCAN+rVV10": -2.01, "PBEsol": -2.12, "RPBE": -1.35}}, "from NH₃, leaving H₂": {"static": {"r²SCAN": -0.89, "r²SCAN+rVV10": -1.04, "PBEsol": -0.92, "RPBE": -0.56}, "with zero-point energies": {"r²SCAN": -1.31, "r²SCAN+rVV10": -1.46, "PBEsol": -1.33, "RPBE": -0.96}}}, "binding energy, eV": {"static": {"r²SCAN": 3.49, "r²SCAN+rVV10": 3.58, "PBEsol": 3.48, "RPBE": 3.12}, "with zero-point energies": {"r²SCAN": 3.49, "r²SCAN+rVV10": 3.58, "PBEsol": 3.48, "RPBE": 3.12}}, "agreement": "r²SCAN, r²SCAN+rVV10, PBEsol and RPBE put the static binding energy from 3.12 to 3.58 eV, a spread of 13% of r²SCAN's value.", "log₁₀ of the vacancies per host atom that would trap half of the guests": {"100 °C": {"r²SCAN": -47.1, "r²SCAN+rVV10": -48.4, "PBEsol": -46.9, "RPBE": -42.1}, "400 °C": {"r²SCAN": -26.1, "r²SCAN+rVV10": -26.8, "PBEsol": -26.0, "RPBE": -23.3}, "800 °C": {"r²SCAN": -16.3, "r²SCAN+rVV10": -16.8, "PBEsol": -16.3, "RPBE": -14.6}}, "in r²SCAN": {"form": "The guest is on a site of C, 0.01 Å from its centre.", "guest's nearest atoms' distances, Å": {"Ti": [2.08, 2.08, 2.08, 2.18, 2.18, 2.18]}, "guest's Bader charge, e": -1.76, "guest's Bader volume, Å³": 11.4, "quanta of the guest's vibrations, meV": [64, 68, 68], "relaxation volume, Å³": -2.1, "strain energy of the fixed cell, eV": 0.0, "atoms around the guest (x y z from it, Å)": "Ti 1.52 -0.88 -1.11; Ti 0.00 1.76 -1.11; Ti -1.52 -0.88 -1.11; Ti 1.54 0.89 1.27; Ti -1.54 0.89 1.27; Ti 0.00 -1.77 1.27; C 1.53 -2.65 -0.01; C -1.53 2.65 -0.01; C -3.06 0.00 -0.01; C -1.53 -2.65 -0.01; C 3.06 0.00 -0.01; C 1.53 2.65 -0.01; C 1.53 -0.88 2.55; C 0.00 1.77 2.55; C -1.53 -0.88 2.55"}}, "at the Si vacancy": {"lone vacancy's formation energy, eV": {"r²SCAN": 2.0, "r²SCAN+rVV10": 2.18, "PBEsol": 2.43, "RPBE": 1.91}, "solution energy, with the making of the vacancy, eV": {"from N₂ gas": {"static": {"r²SCAN": 0.78, "r²SCAN+rVV10": 0.84, "PBEsol": 1.24, "RPBE": 1.26}, "with zero-point energies": {"r²SCAN": 0.8, "r²SCAN+rVV10": 0.85, "PBEsol": 1.25, "RPBE": 1.28}}, "from NH₃, leaving H₂": {"static": {"r²SCAN": 1.78, "r²SCAN+rVV10": 1.84, "PBEsol": 2.47, "RPBE": 2.08}, "with zero-point energies": {"r²SCAN": 1.35, "r²SCAN+rVV10": 1.41, "PBEsol": 2.05, "RPBE": 1.67}}}, "binding energy, eV": {"static": {"r²SCAN": 0.13, "r²SCAN+rVV10": 0.15, "PBEsol": 0.12, "RPBE": 0.16}, "with zero-point energies": {"r²SCAN": 0.14, "r²SCAN+rVV10": 0.15, "PBEsol": 0.12, "RPBE": 0.16}}, "agreement": "r²SCAN, r²SCAN+rVV10, PBEsol and RPBE put the static binding energy from 0.12 to 0.16 eV, a spread of 31% of r²SCAN's value.", "log₁₀ of the vacancies per host atom that would trap half of the guests": {"100 °C": {"r²SCAN": -2.4, "r²SCAN+rVV10": -2.5, "PBEsol": -2.2, "RPBE": -2.7}, "400 °C": {"r²SCAN": -1.5, "r²SCAN+rVV10": -1.6, "PBEsol": -1.5, "RPBE": -1.7}, "800 °C": {"r²SCAN": -1.2, "r²SCAN+rVV10": -1.2, "PBEsol": -1.1, "RPBE": -1.3}}, "in r²SCAN": {"form": "The guest lies 1.61 Å from the nearest site, which is one of Si. Site with no atom of its own within 0.7 Å: Si (1.6 Å from the guest).", "guest's nearest atoms' distances, Å": {"Si": [1.85, 1.85], "Ti": [2.04, 2.04]}, "guest's Bader charge, e": -2.08, "guest's Bader volume, Å³": 15.2, "quanta of the guest's vibrations, meV": [48, 67, 69], "relaxation volume, Å³": 2.9, "strain energy of the fixed cell, eV": 0.0, "atoms around the guest (x y z from it, Å)": "Si 1.55 -1.00 0.00; Si -1.55 -1.00 0.00; Ti 0.00 -0.21 2.03; Ti 0.00 -0.21 -2.03; Si -3.05 1.70 0.00; Si 3.05 1.70 0.00; C -1.54 0.72 3.10; C 1.54 0.72 3.10"}}, "at the Ti vacancy": {"site": "Ti has 2 kinds of site, and its lowest vacancy found is on the Wyckoff site 4f with or without the guest.", "lone vacancy's formation energy, eV": {"r²SCAN": 4.92, "r²SCAN+rVV10": 5.08, "PBEsol": 5.09, "RPBE": 4.64}, "solution energy, with the making of the vacancy, eV": {"from N₂ gas": {"static": {"r²SCAN": 3.54, "r²SCAN+rVV10": 3.57, "PBEsol": 3.76, "RPBE": 3.83}, "with zero-point energies": {"r²SCAN": 3.55, "r²SCAN+rVV10": 3.59, "PBEsol": 3.77, "RPBE": 3.85}}, "from NH₃, leaving H₂": {"static": {"r²SCAN": 4.53, "r²SCAN+rVV10": 4.57, "PBEsol": 4.99, "RPBE": 4.65}, "with zero-point energies": {"r²SCAN": 4.1, "r²SCAN+rVV10": 4.15, "PBEsol": 4.57, "RPBE": 4.24}}}, "binding energy, eV": {"static": {"r²SCAN": 0.29, "r²SCAN+rVV10": 0.31, "PBEsol": 0.26, "RPBE": 0.31}, "with zero-point energies": {"r²SCAN": 0.3, "r²SCAN+rVV10": 0.31, "PBEsol": 0.26, "RPBE": 0.31}}, "agreement": "r²SCAN, r²SCAN+rVV10, PBEsol and RPBE put the static binding energy from 0.26 to 0.31 eV, a spread of 17% of r²SCAN's value.", "log₁₀ of the vacancies per host atom that would trap half of the guests": {"100 °C": {"r²SCAN": -4.0, "r²SCAN+rVV10": -4.3, "PBEsol": -3.6, "RPBE": -4.3}, "400 °C": {"r²SCAN": -2.3, "r²SCAN+rVV10": -2.4, "PBEsol": -2.0, "RPBE": -2.4}, "800 °C": {"r²SCAN": -1.4, "r²SCAN+rVV10": -1.5, "PBEsol": -1.3, "RPBE": -1.5}}, "the lone vacancy, in r²SCAN": "Its lowest form found isn't the plain one. Site with no atom of its own within 0.7 Å: Si (2.7 Å from the emptied site). An atom of Si (0.3 Å from the emptied site) stands on a site of Ti.", "in r²SCAN": {"form": "The guest lies 1.57 Å from the nearest site, which is one of Ti. Site with no atom of its own within 0.7 Å: Si (1.8 Å from the guest). An atom of Si (1.8 Å from the guest) stands on a site of Ti.", "guest's nearest atoms' distances, Å": {"Si": [1.79, 1.85, 1.85]}, "guest's Bader charge, e": -2.3, "guest's Bader volume, Å³": 15.9, "quanta of the guest's vibrations, meV": [46, 69, 70], "relaxation volume, Å³": -0.3, "strain energy of the fixed cell, eV": 0.0, "atoms around the guest (x y z from it, Å)": "Si 0.00 -0.03 1.79; Si 1.56 -0.89 -0.40; Si -1.56 -0.89 -0.40; Ti 0.00 -0.03 -2.41; C -1.50 0.85 2.58; C 1.50 0.85 2.58; C 0.00 -1.75 2.59; Ti -1.58 2.66 1.57; Ti 1.58 2.66 1.57; Ti -3.11 -0.02 1.54; Ti 3.11 -0.02 1.54; Ti 1.56 -2.69 1.56; Ti -1.56 -2.69 1.56"}}}, "notes_on_the_results": {"doubts": ["In the lowest interstitial at least one of the host's atoms has left its own site, which may take a high barrier. The values assume that such an atom stays near, though it may go off altogether and leave the guest with a vacancy. By the quicker settings, the guest in the undisturbed crystal lies about 0.1 eV higher, and would have a higher solution energy, a stronger binding to vacancies and perhaps a lower barrier, by up to that much."]}, "run_times": ["a perfect crystal, relaxed in r²SCAN in VASP, 5 runs (2 to 12 atoms): 68 to 1,081 s each on 32 vCPUs (AMD EPYC, Intel Xeon).", "a perfect crystal, relaxed in PBEsol in VASP, 4 runs (2 to 12 atoms): 35 to 332 s each on 32 vCPUs (AMD EPYC).", "a perfect crystal, relaxed in RPBE in VASP, 4 runs (2 to 12 atoms): 33 to 594 s each on 32 vCPUs (AMD EPYC, Intel Xeon).", "a perfect crystal, relaxed in r²SCAN+rVV10 in VASP, 4 runs (2 to 12 atoms): 68 to 914 s each on 32 vCPUs (AMD EPYC).", "a reference gas, relaxed in r²SCAN in VASP, with its vibrations, 3 runs (2 to 4 atoms): 197 to 542 s each on 16 vCPUs (AMD EPYC).", "a reference gas, relaxed in PBEsol in VASP, with its vibrations, 3 runs (2 to 4 atoms): 131 to 211 s each on 16 vCPUs (AMD EPYC).", "a reference gas, relaxed in RPBE in VASP, with its vibrations, 3 runs (2 to 4 atoms): 90 to 210 s each on 16 vCPUs (AMD EPYC).", "a reference gas, relaxed in r²SCAN+rVV10 in VASP, with its vibrations, 3 runs (2 to 4 atoms): 550 to 1,448 s each on 16 vCPUs (AMD EPYC).", "single points in r²SCAN and r²SCAN+rVV10 in VASP, with Bader charges by critic2, and r²SCAN's levels on the fine mesh, 11 runs (191 to 193 atoms): 6,792 to 16,004 s each on 32 vCPUs (AMD EPYC, Intel Xeon).", "a PBEsol single point in VASP, on the coarse mesh, 11 runs (191 to 193 atoms): 1,746 to 4,382 s each on 16 vCPUs (AMD EPYC, Intel Xeon).", "a RPBE single point in VASP, on the coarse mesh, 11 runs (191 to 193 atoms): 2,583 to 5,574 s each on 16 vCPUs (AMD EPYC, Intel Xeon).", "a search for forms and paths with the learned potential PET-OMat-S 1.0, which only proposes structures (193 atoms): 1,689 s on 8 vCPUs (Intel Xeon).", "a search for forms and paths with the learned potential PET-MAD-S 1.6, which only proposes structures (193 atoms): 4,040 s on 8 vCPUs (Intel Xeon).", "the choice of the next runs, with any further paths from the learned potential PET-OMat-S 1.0, 10 runs: 3 to 363 s each on 4 vCPUs (AMD EPYC, Intel Xeon).", "a r²SCAN single point in VASP, to screen a proposed structure, 87 runs (191 to 193 atoms): 1,329 to 5,524 s each on 16 vCPUs (AMD EPYC, Intel Xeon).", "a r²SCAN relaxation in VASP, with the guest's force constants, 7 runs (192 to 193 atoms): 3,822 to 12,310 s each on 32 vCPUs (AMD EPYC, Intel Xeon).", "a r²SCAN search for a saddle in VASP, with the guest's force constants and a descent to its ends, 4 runs (193 atoms): 14,895 to 28,676 s each on 32 vCPUs (AMD EPYC, Intel Xeon).", "the choice of the next runs, with any further paths from the learned potential PET-OMat-S 1.0, 4 runs: 2 to 626 s each on 16 vCPUs (AMD EPYC 9755, Intel Xeon 6975P-C).", "a learned potential's force constants, which shape the optimiser's steps (193 atoms): 74 s on 16 vCPUs (Intel Xeon 6975P-C).", "PBEsol single points in VASP, with and without spin, 5 runs (192 to 193 atoms): 4,571 to 10,320 s each on 16 vCPUs (AMD EPYC, Intel Xeon).", "a search for single sites' forms with the learned potential PET-MAD-S 1.6, which only proposes structures, 3 runs (191 atoms): 873 to 1,981 s each on 4 vCPUs (AMD EPYC).", "a search for single sites' forms with the learned potential PET-OMat-S 1.0, which only proposes structures, 7 runs (191 atoms): 42 to 1,196 s each on 4 vCPUs (AMD EPYC).", "a r²SCAN relaxation in VASP, 4 runs (191 atoms): 2,355 to 4,247 s each on 32 vCPUs (AMD EPYC, Intel Xeon).", "a search for the guest's forms at a vacancy with the learned potential PET-OMat-S 1.0, which only proposes structures, 6 runs (192 atoms): 240 to 829 s each on 8 vCPUs (AMD EPYC, Intel Xeon).", "a search for the guest's forms at a vacancy with the learned potential PET-MAD-S 1.6, which only proposes structures, 3 runs (192 atoms): 506 to 1,060 s each on 8 vCPUs (AMD EPYC)."]}